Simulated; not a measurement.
{"title": "Ordered monolayers of R–SH (R = 1H,1H,2H,2H-perfluorodecyl) on bare tetragonal SrTiO₃(001), TiO₂-ended", "method": "Plane-wave PAW DFT in VASP 6.6.1, at 0 K with no vibrations. rev-vdW-DF2 relaxed the structures, and r²SCAN+rVV10, optB88-vdW and BEEF-vdW are single points on those. The three vdW-DFs use VASP's recommended PAW datasets at 500 eV, and r²SCAN+rVV10 harder ones at 600 eV. The single points have real-space projectors, a dipole correction and on a metal a finer mesh of k-points than the relaxations. Smearing is Gaussian, of 0.15 eV on a metal and otherwise 0.03, and energies are extrapolated to none. At each density, rigid molecules with extended chains were packed from random starts, the learned potential PET-MAD-S with D3 relaxed and varied the best of those, and DFT relaxed the lowest few. The free molecule is the lowest of up to four conformers, with its chain extended. A second search on the potential began from the lowest arrangements of the heads and their protons that it had found with ethyl tails.", "known_errors": "This kind of calculation missed our marks against measured monolayers, each of which was compared at its measured density, or else at the one with the lowest energy per molecule. For 33 layers the change of work function was off by 0.5 to 0.6 eV (69 to 87%, by the functional), mostly too negative, which is about as poor as guessing one value. Only 8 of those were measured from a clean face, and there rev-vdW-DF2 was off by 0.4 eV (56%). The tilts of 22 were off by 23° (109%), mostly too large. The thicknesses of 13 were off by 18%, and the densities of 18 by 19%, both mostly too small. The energies are unchecked. A second, harder search of 55 random layers found a packing over 0.1 eV lower for 3 of them, by up to 0.3 eV (16%). It moved their changes of work function, which depend strongly on the packing, by about 0.14 eV (12%) on average, and by up to 1.6 eV. Finer k-points moved 16 layers' energies by at most 0.02 eV (0.3% on average). The layer is a perfect crystal with at most three molecules in its cell, on a flat face. So small a cell can space the heads unevenly, which overstates a layer's crowding. A real layer has disordered chains, domains and pinholes, and may rebuild the face, as thiolates do on Cu, Ag and Au by binding adatoms. The search started from the stated form of the head, with acidic protons free to move, so another form may be lower. No barrier to forming the layer, or to its falling apart, was calculated. The energies leave out the entropy that a gas loses on binding, and any solvent, so they don't by themselves say which density forms. ", "face": {"name": "bare tetragonal SrTiO₃(001), TiO₂-ended", "made": "The slab was cut from the bulk crystal, with 5 planes, of which the lowest 2 are held. Its back is bare and relaxed. It keeps the lattice constants of r²SCAN+rVV10, and was relaxed again in each layer's own cell.", "caveat": "This slab is the plain cut of the crystal's low-temperature form, and leaves out any reconstruction of the real face."}, "molecule": {"formula": "C₁₀H₅F₁₇S", "smiles": "SCCC(F)(F)C(F)(F)C(F)(F)C(F)(F)C(F)(F)C(F)(F)C(F)(F)C(F)(F)F", "R": "1H,1H,2H,2H-perfluorodecyl"}, "equation": "R–SH → RS* + H*", "notation": "* marks what is on the face, and a negative energy is downhill from the clean face and the gas. The H* is on one of the face's anions. A tilt is from the face's normal, and the thickness runs from the clean face's highest atom to each molecule's highest, both other than H, and is averaged over the cell's molecules. The change of work function is that of the vacuum level over the face, against that under the slab. It leaves out band bending.", "layers": [{"molecules_per_nm²": 3.3, "area_per_molecule_Å²": 30.3, "molecules_in_the_cell": 1, "k_points": "3×3", "energy_of_the_equation_per_molecule_eV": {"rev-vdW-DF2": -1.65, "r²SCAN+rVV10": -1.99, "optB88-vdW": -2.25, "BEEF-vdW": -1.63}, "energy_per_area_in_rev-vdW-DF2_eV_per_nm²": -5.4, "change_of_work_function_eV": {"rev-vdW-DF2": 1.19, "r²SCAN+rVV10": 1.36, "optB88-vdW": 1.19, "BEEF-vdW": 1.25}, "tilt_of_each_tail_degrees": [39], "thickness_Å": 13.2, "gauche_bonds_within_the_cell's_tails": 0, "each_molecule's_bonds_to_the_face_Å": ["S–Ti 2.34"], "packings_relaxed_with_the_potential": 175, "DFT's_other_packings_above_it_eV_per_molecule": [0.06, 0.07]}, {"molecules_per_nm²": 2.2, "area_per_molecule_Å²": 45.4, "molecules_in_the_cell": 2, "k_points": "2×2", "energy_of_the_equation_per_molecule_eV": {"rev-vdW-DF2": -1.75, "r²SCAN+rVV10": -2.08, "optB88-vdW": -2.27, "BEEF-vdW": -1.63}, "energy_per_area_in_rev-vdW-DF2_eV_per_nm²": -3.9, "change_of_work_function_eV": {"rev-vdW-DF2": 0.61, "r²SCAN+rVV10": 0.73, "optB88-vdW": 0.61, "BEEF-vdW": 0.66}, "tilt_of_each_tail_degrees": [53, 55], "thickness_Å": 10.5, "gauche_bonds_within_the_cell's_tails": 1, "each_molecule's_bonds_to_the_face_Å": ["S–Ti 2.36, F–Ti 2.45", "S–Ti 2.32"], "packings_relaxed_with_the_potential": 394, "DFT's_other_packings_above_it_eV_per_molecule": [0.01, 0.02, 0.1]}, {"molecules_per_nm²": 1.65, "area_per_molecule_Å²": 60.6, "molecules_in_the_cell": 1, "k_points": "3×2", "energy_of_the_equation_per_molecule_eV": {"rev-vdW-DF2": -2.1, "r²SCAN+rVV10": -2.51, "optB88-vdW": -2.65, "BEEF-vdW": -1.87}, "energy_per_area_in_rev-vdW-DF2_eV_per_nm²": -3.5, "change_of_work_function_eV": {"rev-vdW-DF2": 0.22, "r²SCAN+rVV10": 0.31, "optB88-vdW": 0.22, "BEEF-vdW": 0.25}, "tilt_of_each_tail_degrees": [65], "thickness_Å": 8.9, "gauche_bonds_within_the_cell's_tails": 1, "each_molecule's_bonds_to_the_face_Å": ["S–Ti 2.35, F–Ti 2.45"], "packings_relaxed_with_the_potential": 209, "DFT's_other_packings_above_it_eV_per_molecule": [0.02, 0.11]}], "between_the_densities": {"molecules_per_nm²_with_the_lowest_energy_per_molecule": {"rev-vdW-DF2": 1.65, "r²SCAN+rVV10": 1.65, "optB88-vdW": 1.65, "BEEF-vdW": 1.65}, "one_density_is_within_0.05_eV_of_the_lowest_in_every_method": true, "energy_of_each_added_molecule_eV": {"from 1.65 to 2.20 per nm²": {"rev-vdW-DF2": -0.7, "r²SCAN+rVV10": -0.8, "optB88-vdW": -1.1, "BEEF-vdW": -0.9}, "from 2.20 to 3.30 per nm²": {"rev-vdW-DF2": -1.4, "r²SCAN+rVV10": -1.8, "optB88-vdW": -2.2, "BEEF-vdW": -1.6}}, "note": "An added molecule's energy is a small difference between two layers, which magnifies their errors several times."}, "structure_of_one_layer": {"molecules_per_nm²": 3.3, "cell_Å": [[5.502, 0.0, 0.0], [0.0, 5.502, 0.0], [0.0, 0.0, 42.0]], "atoms_Å": ["Ti 2.75 2.67 1.09 held", "Ti 5.50 5.42 1.09 held", "O 1.37 1.44 1.02 held", "O 4.13 4.18 1.00 held", "O 4.11 1.43 1.01 held", "O 1.38 4.19 1.01 held", "Sr 5.50 2.71 2.84 held", "Sr 2.74 5.46 2.84 held", "O 2.76 2.79 2.94 held", "O 5.49 0.02 2.94 held", "Ti 5.49 5.48 4.87", "Ti 2.77 2.70 5.00", "O 4.01 4.27 4.93", "O 1.47 1.28 4.91", "O 1.26 4.06 5.02", "O 4.25 1.51 4.84", "Sr 2.75 5.50 6.87", "Sr 5.52 2.75 6.89", "O -0.17 0.14 6.91", "O 2.84 2.61 6.89", "Ti 2.73 2.88 9.04", "Ti 5.59 5.49 8.71", "O 1.20 1.41 8.86", "O 4.19 3.93 8.86", "O 3.88 1.06 9.19", "O 1.39 4.18 8.59", "S 2.56 3.19 11.35", "C 0.95 2.48 11.89", "C 1.20 1.48 13.03", "C -0.11 0.92 13.56", "F -0.72 0.12 12.59", "F -1.00 1.94 13.84", "C 0.07 0.06 14.85", "F 0.86 0.78 15.72", "F 0.75 -1.08 14.50", "C -1.23 -0.35 15.61", "F -1.89 0.79 15.98", "F -2.02 -1.06 14.75", "C -0.99 -1.21 16.91", "F -0.18 -0.51 17.75", "F -0.38 -2.37 16.55", "C -2.30 -1.57 17.71", "F -2.93 -0.41 18.04", "F -3.11 -2.30 16.89", "C -2.06 -2.38 19.03", "F -1.37 -3.52 18.73", "F -1.31 -1.62 19.88", "C -3.36 -2.78 19.80", "F -4.11 -3.61 19.01", "F -4.08 -1.66 20.08", "C -3.12 -3.53 21.16", "F -2.54 -2.71 22.06", "F -4.33 -3.91 21.64", "F -2.35 -4.62 21.00", "H 0.45 2.01 11.03", "H 0.32 3.31 12.24", "H 1.73 1.97 13.86", "H 1.82 0.63 12.69", "H 3.32 0.50 9.76"]}, "run_times": ["rev-vdW-DF2 relaxation of a molecule in VASP, with the learned potential PET-MAD-S choosing the steps, 2 runs (33 atoms): 560 to 885 s each on 32 vCPUs (AMD EPYC).", "single points of a molecule in VASP, in rev-vdW-DF2, optB88-vdW, BEEF-vdW (33 atoms): 979 s on 32 vCPUs (AMD EPYC).", "single points of a molecule in VASP, in r²SCAN+rVV10 (33 atoms): 434 s on 32 vCPUs (AMD EPYC).", "search over packings with the learned potential PET-MAD-S and D3, 12 runs (35 to 85 atoms): 119 to 568 s each on 16 vCPUs (AMD EPYC, Intel Xeon).", "rev-vdW-DF2 relaxation in VASP, with the learned potential PET-MAD-S choosing the steps, 14 runs (52 to 144 atoms): 326 to 6,026 s each on 32 vCPUs (AMD EPYC, Intel Xeon).", "rev-vdW-DF2 relaxation in VASP, with the learned potential PET-MAD-S choosing the steps, 2 runs (26 atoms): 389 to 850 s each on 16 vCPUs (AMD EPYC).", "single points in VASP, in rev-vdW-DF2, optB88-vdW, BEEF-vdW, 5 runs (52 to 144 atoms): 505 to 2,353 s each on 32 vCPUs (AMD EPYC, Intel Xeon).", "single points in VASP, in r²SCAN+rVV10, 6 runs (26 to 144 atoms): 439 to 3,039 s each on 32 vCPUs (AMD EPYC, Intel Xeon).", "single points in VASP, in rev-vdW-DF2, with spin, 3 runs (59 to 144 atoms): 393 to 2,276 s each on 32 vCPUs (AMD EPYC).", "single points in VASP, in rev-vdW-DF2, optB88-vdW, BEEF-vdW (26 atoms): 370 s on 16 vCPUs (AMD EPYC).", "search over packings with the learned potential PET-MAD-S and D3, 6 runs (96 to 144 atoms): 576 to 2,419 s each on 32 vCPUs (AMD EPYC, Intel Xeon)."]}